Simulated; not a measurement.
{"formula": "Fr5Br2Cl3", "space_group": "C2/m", "property": "orbital make-up of the electronic states", "method": {"name": "r²SCAN+rVV10, with Löwdin's projections of the states", "program": "our DFT code", "known_error": "In our tests on 61 crystals, our DFT code and VASP agreed within 0.05 eV on a centre and 1 point on a share nine times in ten, but another choice of orbitals often changes a share by 10 to 60% of itself, and typically moves a centre by 0.1 eV, or by 0.3 for an early metal's d and 0.7 for a metal's p."}, "notes": ["Our DFT code projects the states on free atoms' orbitals, made orthogonal by Löwdin's method, and our own script averages over energy, so counts and shares are approximate.", "A shell's centre is the mean energy of the middle 80% of its filled states, over all its element's atoms, and its marks are the means around their 10% and 90% points. Its count includes its share of the bonds, so a formally empty shell has one too.", "Energies are from the valence-band top, and states are counted down to −17 eV. A shell may have gaps between its marks, so its centre is a mean and needn't be a level. Weight in a distant band can pull a mark far out, and the centre too.", "The shares of the highest filled and the lowest empty state are means over any states that are degenerate with them. Those within 0.3 eV can differ, since a flatter band nearby can outweigh that state.", "These states are calculated without spin–orbit coupling, which would split Br 4p.", "The remaining notes are on the crystal's structure and ground state.", "Nearly all the compounds of Fr from which the hull is built are copies of like elements' compounds, so a missing competing phase is likelier than usual.", "The gap of a halide in r²SCAN+rVV10 is typically 25 to 35% too narrow, by our tests.", "With spin–orbit coupling a gap in r²SCAN+rVV10 is usually too narrow, so it needn't be nearer the real one than the gap without."], "caution": "Some of these results are doubtful; see the notes after them.", "structure": {"cell": {"a": 18.419, "b": 4.827, "c": 13.029, "beta": 126.84}, "sites": [["Fr", "2a", 0, 0, 0], ["Fr", "4i", 0.0974, 0, 0.4168], ["Fr", "4i", 0.2899, 0, 0.1967], ["Br", "4i", 0.3345, 0, 0.7331], ["Cl", "2d", 0, 0.5, 0.5], ["Cl", "4i", 0.114, 0, 0.8706]], "relaxed_in": "r²SCAN+rVV10", "starting_structure": "a guess, made by putting other elements into another crystal's structure, with its cell estimated from like compounds, by learned potentials and a fit to DFT's volumes"}, "values": {"filled_shells": {"Br 4p": {"electrons_per_atom": 5.8, "centre_eV": -0.29, "lower_mark_eV": -0.7, "upper_mark_eV": -0.1}, "Cl 3p": {"electrons_per_atom": 5.8, "centre_eV": -0.43, "lower_mark_eV": -1.1, "upper_mark_eV": -0.1}}, "shares_within_0.3_eV_of_the_valence_band_top_percent": {"Br 4p": 48, "Cl 3p": 47, "the rest": 6}, "shares_within_0.3_eV_of_the_conduction_band_bottom_percent": {"Cl 3p": 1, "Br 4p": 1, "the rest": 98}, "shares_of_the_highest_filled_state_percent": {"Cl 3p": 61, "Br 4p": 31, "the rest": 8}, "shares_of_the_lowest_empty_state_percent": {"the rest": 100}}, "ground_state": {"method": "r²SCAN+rVV10", "program": "our DFT code", "energy_above_hull_meV_per_atom": 81, "magnetic_order": "none"}, "notes_on_the_results": {"notes": ["The rest of the states lies in shells that aren't named, such as most elements' outer s, or in no orbital, as between the atoms. At the conduction-band bottom it is so large that the named shells are a poor description. Most metals' empty p shells aren't projected on, so their neighbours' counts and shares take in part of that weight."]}, "run_times": {"this_property": ["Our DFT code, r²SCAN+rVV10 single point with density of states (10 atoms, 6×6×6 k-mesh, 12×12×12 k-mesh for the density of states): 2.7 min on 16 vCPUs (Intel Xeon)."]}}